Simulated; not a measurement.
{"material": "I4/mmm VNi₃(112) on Cc Cu₂GeSe₃(010)", "family": "metals on semiconductors and insulators", "design": {"substrate": "Cu2GeSe3", "film": "VNi3", "fit": 1}, "method": "One abrupt interface between two stoichiometric slabs in vacuum, at 0 K, with the film strained to the substrate. Indices are on the axes of each space group's standard setting. Each crystal was relaxed beforehand in r²SCAN+rVV10 in VASP. The learned potential PET-MAD ranked its faces and endings, and with D3 chose the arrangement, and but for magnetic metals and some other magnets set the film's thinning and inner displacements and each slab's far face, which DFT holds as they are. r²SCAN+rVV10 in our DFT code (PAW, 480 eV, dipole correction) relaxed up to 6 Å on each side of the interface, and the same atoms of each slab alone, for up to three pairs of endings. The values are those of the pair with the highest work of separation less the cost of its two cuts, which is the potential's less what the bare slabs gain in DFT. Band edges are those of the unstrained bulk crystals in HSE06, plus any spin–orbit shift from r²SCAN in VASP, lined up by the atoms' potentials in each slab's middle, and followed to the interface along any field there.", "check_against_measurements": {"summary": "The barriers were compared with published measurements on 249 pairs, whatever face was measured and with a pair's two barriers related by its measured gap, and were 0.45 eV off for electrons and 0.53 for holes (root mean square), with the largest misses on wide gaps. Their differences between two substrates under one metal beat predicting none, though for electrons only narrowly without the gaps of over 5 eV, but those between two metals on one substrate didn't: they were 0.44 eV off against 0.38, though 70% of those measured at 0.2 eV or more had the right sign. The works were compared with those of 62 pairs, mostly from liquid drops on ceramics or glass and then raised by 28% (the median by which the solid metals' calculated surface energies exceed their liquids' measured surface tensions), and were 0.76 J/m² too high on average, most of all on nitrides, SiC and diamond, and their differences were worse than predicting none (1.04 against 0.54 J/m²). The dipole is unchecked. Where two metals' barriers were calculated to differ by 0.65 eV or more, the measured difference was typically a third of that, so a ranking of metals is the calculation's, and may not hold in real contacts. The 25 electron barriers that were calculated at 0.6 eV or less, with 1.5 eV or more for holes, were 0.5 eV too low on average. About a fifth of the library was added after this comparison: most of its magnets, ordered alloys and semimetals, every crystal of over 24 atoms, and those with Pr, Nd or a noble gas. Eleven electron barriers with those metals, seven of them Cr's, were then 0.77 eV off, or 0.43 without Cr on BN, which was 2.2 eV too low. Three more were stopped unfinished.", "properties": {"electron barrier": {"bar": "missed, with an error in a change of substrate of 0.63 eV, against a bar of 0.40 and 1.31 for predicting no change", "least_change_taken_as_resolved": "0.65 eV"}, "hole barrier": {"bar": "missed, with an error in a change of substrate of 0.80 eV, against a bar of 0.40 and 1.71 for predicting no change", "least_change_taken_as_resolved": "0.8 eV"}}, "failed": {"a barrier's change between two metals on one substrate": "an error of 0.44 eV, against a bar of 0.40 and 0.38 for predicting no change", "work of separation": "an error in a change of 1.04 J/m², against a bar of 0.45 and 0.54 for predicting no change"}}, "known_limit": "Against measurements of liquid metals on crystals with a gap, this method's works of separation did worse than predicting no change. They are those of ideal, clean faces, and can be many times the measured ones, above all on diamond, SiC and nitrides. Our DFT code often warns that a k-mesh, which is shifted off Γ, lacks the crystal's symmetry. For 107 bulk crystals with that warning, the HSE06 gaps were within 0.1 eV of VASP's. Its effect on the slabs is untested.", "warnings": ["Nothing tests how far the two crystals would react in time, or whether this interface could be grown. Other faces, endings or oxygen contents can give very different values."], "caution": "Some of these results are doubtful; see the notes after them.", "substrate": {"formula": "Cu2GeSe3", "space_group": "Cc", "lattice_lengths_A": [6.754, 11.783, 6.797], "face": "(010)", "cells_in_the_ending": 1, "outer_planes_before_relaxing": "CuGeSe₂, Cu₂Se₂ at 1.9 Å", "on_the_relaxed_bare_face": "each element's outermost atom lies at a depth of 0.0 Å for Se, 0.8 Å for Ge and 0.9 Å for Cu", "hse06_gap_eV": 0.48, "r2scan_rvv10_gap_without_spin_orbit_coupling_eV": 0.08, "spin_orbit_coupling_included": true, "bare_ionisation_energy_eV": 5.32, "bare_electron_affinity_eV": 4.84}, "film": {"formula": "VNi3", "space_group": "I4/mmm", "lattice_lengths_A": [3.484, 3.484, 7.109], "face": "(112)", "cells_in_the_ending": 1, "outer_planes_before_relaxing": "VNi₃, VNi₃ at 2.0 Å", "on_the_relaxed_bare_face": "each element's outermost atom lies at a depth of 0.0 Å for Ni and 0.1 Å for V", "note": "The lattice lengths are the unstrained crystal's, and the bare levels the strained film's.", "bare_work_function_eV": 5.12}, "fit": "4 cells of VNi₃(112) on 2 of Cu₂GeSe₃(010), with [1-31] along [100], in 86.7 Å² and 192 atoms; the film is strained by +3.9% and −2.1% in the plane and −0.4% along its normal", "values": {"electron_barrier_eV": -0.13, "hole_barrier_eV": 0.61, "work_of_separation_J_per_m2": 2.48, "shortest_distance_across_A": 2.25, "interface_dipole_eV": 0.41}, "standard_errors": {"electron_barrier_eV": 0.2, "hole_barrier_eV": 0.2, "interface_dipole_eV": 0.2}, "definitions": {"electron_barrier_eV": "The substrate's conduction edge less the Fermi level.", "hole_barrier_eV": "The Fermi level less the substrate's valence edge.", "work_of_separation_J_per_m2": "The energy to part the interface into two relaxed slabs, with the film still strained.", "shortest_distance_across_A": "The shortest distance between an atom of the substrate and one of the film.", "interface_dipole_eV": "How far joining raises the film's levels against the substrate's, from where a common vacuum level puts them.", "standard_errors": "Rough allowances for tied endings, a field in a slab, charge in r²SCAN's bands or a semimetal's gap on the k-mesh. They aren't statistical, and leave out the method's own error."}, "search": ["the learned potential PET-MAD, with D3's dispersion, relaxed 32 placings, and has a work of separation of 2.59 J/m² for this one", "Cu₂GeSe₃ ends, before relaxing and in one cell of its face, in CuGeSe₂, Cu₂Se₂ at 1.9 Å", "VNi₃ ends, before relaxing and in one cell of its face, in VNi₃, VNi₃ at 2.0 Å"], "other_endings": [], "bonding": "shortest distance across 2.25 Å (Ni–Ge, the film's atom first); contacts within 1.17 times their covalent radii and 0.7 Å of both atoms' shortest: Ni–Ge 5.8 per nm² at 2.25–2.46 Å, Ni–Se 10.4 per nm² at 2.29–2.56 Å, Ni–Cu 5.8 per nm² at 2.42–2.58 Å, V–Se 3.5 per nm² at 2.42–2.45 Å, V–Ge 1.2 per nm² at 2.43 Å, V–Cu 1.2 per nm² at 2.68 Å", "structure": {"cell_A": [[6.754, 0.0, 0.0], [-2.297, 12.842, 0.0], [0.0, 0.0, 48.0]], "symbols": "Se Se Cu Ge Cu Se Se Cu Ge Cu Se Se Se Se Cu Ge Cu Se Se Cu Ge Cu Se Se Se Se Cu Ge Cu Se Se Cu Ge Cu Se Se Se Se Cu Ge Cu Se Se Cu Ge Cu Se Se Se Se Cu Ge Cu Se Se Cu Ge Cu Se Se Se Se Cu Ge Cu Se Se Cu Ge Cu Se Se Se Se Cu Ge Cu Se Se Cu Ge Cu Se Se Se Se Cu Ge Cu Se Se Cu Ge Cu Se Se V Ni Ni Ni V Ni Ni Ni V Ni Ni Ni V Ni Ni Ni V Ni Ni Ni V Ni Ni Ni V Ni Ni Ni V Ni Ni Ni V Ni Ni Ni V Ni Ni Ni V Ni Ni Ni V Ni Ni Ni V Ni Ni Ni V Ni Ni Ni V Ni Ni Ni V Ni Ni Ni V Ni Ni Ni V Ni Ni Ni V Ni Ni Ni V Ni Ni Ni V Ni Ni Ni V Ni Ni Ni V Ni Ni Ni V Ni Ni Ni", "substrate_atoms": 96, "positions_from_the_learned_potential_A": [[2.07, 3.98, 7.18], [4.34, 0.84, 7.09], [3.95, 12.61, 7.98], [4.05, 3.0, 7.85], [3.4, 0.12, 9.18], [5.52, 4.11, 9.29], [1.08, 0.87, 9.33], [1.04, 3.29, 9.26], [6.65, 0.15, 11.23], [4.47, 3.2, 11.26], [2.19, 4.08, 11.25], [4.37, 0.82, 11.27], [5.47, 4.04, 13.26], [1.09, 0.86, 13.26], [3.36, 0.0, 13.27], [0.98, 3.35, 13.28], [6.67, 0.03, 15.17], [2.17, 4.08, 15.2], [4.43, 0.86, 15.21], [4.4, 3.24, 15.24], [3.25, 0.14, 17.13], [1.1, 3.21, 17.15], [5.59, 4.07, 17.15], [0.98, 0.83, 17.16], [2.1, 4.04, 19.15], [4.47, 0.86, 19.15], [6.74, 0.0, 19.16], [4.36, 3.35, 19.17], [3.29, 0.03, 21.06], [5.55, 4.08, 21.09], [1.05, 0.86, 21.1], [1.03, 3.24, 21.13], [6.62, 0.14, 23.02], [4.48, 3.21, 23.04], [2.21, 4.07, 23.05], [4.36, 0.83, 23.05], [5.52, 3.99, 25.05], [0.99, 0.77, 25.13], [3.27, 0.06, 25.01], [1.01, 3.28, 25.03], [4.14, 12.69, 27.0], [2.34, 4.04, 26.83], [4.32, 0.89, 27.0], [4.69, 3.24, 27.16], [3.55, 1.57, 29.16], [1.48, 3.12, 28.83], [5.98, 4.34, 28.97], [0.75, 0.62, 29.01], [4.29, 10.4, 7.18], [-0.18, 7.26, 7.09], [1.72, 6.19, 7.98], [-0.47, 9.43, 7.85], [-1.12, 6.54, 9.18], [1.0, 10.53, 9.29], [3.31, 7.29, 9.33], [3.26, 9.71, 9.26], [2.12, 6.58, 11.23], [-0.06, 9.63, 11.26], [4.42, 10.5, 11.25], [-0.15, 7.24, 11.27], [0.95, 10.46, 13.26], [3.32, 7.28, 13.26], [5.59, 6.42, 13.27], [3.21, 9.77, 13.28], [2.14, 6.45, 15.17], [4.4, 10.5, 15.2], [-0.09, 7.29, 15.21], [-0.12, 9.67, 15.24], [5.48, 6.56, 17.13], [3.33, 9.63, 17.15], [1.06, 10.49, 17.15], [3.21, 7.25, 17.16], [4.32, 10.46, 19.15], [-0.05, 7.28, 19.15], [2.22, 6.42, 19.16], [-0.16, 9.77, 19.17], [5.52, 6.45, 21.06], [1.02, 10.5, 21.09], [3.28, 7.29, 21.1], [3.26, 9.67, 21.13], [2.1, 6.56, 23.02], [-0.05, 9.63, 23.04], [4.44, 10.49, 23.05], [-0.17, 7.25, 23.05], [0.96, 10.52, 25.01], [3.33, 7.28, 25.01], [5.53, 6.33, 24.95], [3.21, 9.78, 25.09], [1.97, 6.35, 26.7], [4.31, 10.32, 27.14], [-0.12, 7.39, 26.76], [-0.12, 9.77, 26.98], [-0.5, 7.17, 29.04], [3.09, 9.2, 28.89], [0.97, 10.54, 28.99], [2.71, 6.66, 29.02], [-0.84, 11.95, 40.83], [1.14, 10.36, 40.91], [-1.22, 9.56, 40.89], [3.53, 11.16, 40.9], [0.19, 9.31, 38.96], [-1.8, 10.91, 38.93], [0.92, 0.47, 38.9], [0.58, 11.72, 38.9], [2.35, 0.24, 36.89], [2.03, 11.48, 36.91], [-0.36, 10.67, 36.91], [4.41, 12.27, 36.92], [1.08, 10.46, 34.93], [-0.88, 12.06, 34.9], [3.48, 11.25, 34.91], [-1.31, 9.64, 34.92], [-1.83, 11.03, 32.89], [0.14, 9.42, 32.92], [0.57, 11.84, 32.87], [0.87, 0.6, 32.89], [2.03, 11.58, 30.88], [2.33, 0.32, 30.83], [4.33, 12.38, 30.9], [-0.42, 10.76, 30.91], [0.31, 5.53, 40.83], [2.29, 3.93, 40.91], [-0.07, 3.14, 40.89], [4.67, 4.74, 40.9], [1.34, 2.89, 38.96], [-0.65, 4.49, 38.93], [-0.22, 6.9, 38.9], [1.73, 5.3, 38.9], [1.2, 6.66, 36.89], [3.18, 5.06, 36.91], [0.79, 4.25, 36.91], [5.56, 5.85, 36.92], [2.23, 4.04, 34.92], [0.26, 5.63, 34.9], [4.63, 4.84, 34.89], [-0.15, 3.23, 34.91], [-0.71, 4.58, 32.89], [1.28, 3.01, 32.89], [1.69, 5.41, 32.85], [-0.28, 6.99, 32.86], [3.08, 5.14, 30.91], [1.12, 6.78, 30.76], [5.45, 5.92, 30.85], [0.71, 4.34, 30.88], [3.11, 8.74, 40.83], [5.09, 7.14, 40.91], [2.74, 6.35, 40.89], [0.72, 7.95, 40.9], [4.15, 6.1, 38.96], [2.15, 7.7, 38.93], [2.58, 10.11, 38.9], [4.54, 8.51, 38.9], [4.0, 9.87, 36.89], [-0.77, 8.27, 36.91], [3.59, 7.46, 36.91], [1.61, 9.06, 36.92], [5.04, 7.23, 34.92], [3.05, 8.84, 34.92], [0.68, 8.04, 34.89], [2.65, 6.43, 34.88], [2.09, 7.81, 32.86], [4.08, 6.19, 32.85], [4.48, 8.59, 32.95], [2.49, 10.22, 32.93], [-0.88, 8.48, 31.02], [3.97, 10.02, 31.02], [1.58, 9.2, 30.93], [3.61, 7.64, 30.9], [4.26, 2.32, 40.83], [6.24, 0.72, 40.91], [1.59, 12.77, 40.89], [1.87, 1.53, 40.9], [3.0, 12.52, 38.96], [3.3, 1.27, 38.93], [3.73, 3.69, 38.9], [5.68, 2.09, 38.9], [5.15, 3.45, 36.89], [0.38, 1.84, 36.91], [4.74, 1.04, 36.91], [2.76, 2.64, 36.92], [6.19, 0.82, 34.93], [4.2, 2.42, 34.93], [1.82, 1.63, 34.9], [3.8, 0.01, 34.9], [3.25, 1.38, 32.91], [2.97, 12.61, 32.93], [5.65, 2.19, 32.94], [3.67, 3.78, 32.93], [0.28, 1.99, 30.94], [5.05, 3.52, 30.89], [2.7, 2.8, 30.93], [4.73, 1.11, 31.01]], "relaxed_positions_A": [[2.07, 3.98, 7.18], [4.34, 0.84, 7.09], [3.95, 12.61, 7.98], [4.05, 3.0, 7.85], [3.4, 0.12, 9.18], [5.52, 4.11, 9.29], [1.08, 0.87, 9.33], [1.04, 3.29, 9.26], [6.65, 0.15, 11.23], [4.47, 3.2, 11.26], [2.19, 4.08, 11.25], [4.37, 0.82, 11.27], [5.47, 4.04, 13.26], [1.09, 0.86, 13.26], [3.36, 0.0, 13.27], [0.98, 3.35, 13.28], [6.67, 0.03, 15.17], [2.17, 4.08, 15.2], [4.43, 0.86, 15.21], [4.4, 3.24, 15.24], [3.25, 0.14, 17.13], [1.1, 3.21, 17.15], [5.59, 4.07, 17.15], [0.98, 0.83, 17.16], [2.1, 4.04, 19.15], [4.47, 0.86, 19.15], [6.74, 0.0, 19.16], [4.36, 3.35, 19.17], [3.29, 0.03, 21.06], [5.55, 4.08, 21.09], [1.05, 0.86, 21.1], [1.03, 3.24, 21.13], [6.62, 0.14, 23.02], [4.48, 3.21, 23.04], [2.21, 4.07, 23.05], [4.36, 0.83, 23.05], [5.5, 4.0, 25.05], [1.0, 0.78, 25.11], [3.27, 0.08, 25.03], [1.0, 3.3, 25.03], [4.16, 12.7, 26.98], [2.32, 4.04, 26.84], [4.31, 0.85, 27.05], [4.65, 3.2, 27.14], [3.55, 1.67, 29.18], [1.45, 3.11, 28.83], [5.96, 4.33, 28.95], [0.75, 0.59, 29.01], [4.29, 10.4, 7.18], [-0.18, 7.26, 7.09], [1.72, 6.19, 7.98], [-0.47, 9.43, 7.85], [-1.12, 6.54, 9.18], [1.0, 10.53, 9.29], [3.31, 7.29, 9.33], [3.26, 9.71, 9.26], [2.12, 6.58, 11.23], [-0.06, 9.63, 11.26], [4.42, 10.5, 11.25], [-0.15, 7.24, 11.27], [0.95, 10.46, 13.26], [3.32, 7.28, 13.26], [5.59, 6.42, 13.27], [3.21, 9.77, 13.28], [2.14, 6.45, 15.17], [4.4, 10.5, 15.2], [-0.09, 7.29, 15.21], [-0.12, 9.67, 15.24], [5.48, 6.56, 17.13], [3.33, 9.63, 17.15], [1.06, 10.49, 17.15], [3.21, 7.25, 17.16], [4.32, 10.46, 19.15], [-0.05, 7.28, 19.15], [2.22, 6.42, 19.16], [-0.16, 9.77, 19.17], [5.52, 6.45, 21.06], [1.02, 10.5, 21.09], [3.28, 7.29, 21.1], [3.26, 9.67, 21.13], [2.1, 6.56, 23.02], [-0.05, 9.63, 23.04], [4.44, 10.49, 23.05], [-0.17, 7.25, 23.05], [0.96, 10.54, 25.02], [3.35, 7.29, 25.0], [5.55, 6.34, 24.96], [3.21, 9.79, 25.1], [2.0, 6.37, 26.71], [4.3, 10.32, 27.16], [-0.11, 7.38, 26.78], [-0.12, 9.76, 26.97], [-0.48, 7.06, 29.06], [3.1, 9.17, 28.93], [0.96, 10.52, 29.01], [2.68, 6.63, 29.05], [-0.82, 11.98, 40.86], [1.16, 10.38, 40.94], [-1.19, 9.59, 40.92], [3.55, 11.19, 40.93], [0.22, 9.34, 39.0], [-1.78, 10.94, 38.96], [0.94, 0.5, 38.93], [0.61, 11.75, 38.93], [2.37, 0.26, 36.92], [2.05, 11.51, 36.94], [-0.34, 10.7, 36.94], [4.43, 12.3, 36.95], [1.09, 10.47, 34.95], [-0.87, 12.07, 34.92], [3.5, 11.26, 34.94], [-1.3, 9.66, 34.95], [-1.84, 11.02, 32.9], [0.14, 9.43, 32.94], [0.58, 11.84, 32.89], [0.88, 0.6, 32.91], [2.05, 11.57, 30.91], [2.33, 0.34, 30.85], [4.34, 12.37, 30.9], [-0.44, 10.76, 30.93], [0.33, 5.56, 40.86], [2.31, 3.96, 40.94], [-0.05, 3.17, 40.92], [4.7, 4.77, 40.93], [1.36, 2.92, 39.0], [-0.63, 4.51, 38.96], [-0.2, 6.93, 38.93], [1.75, 5.33, 38.93], [1.22, 6.69, 36.92], [3.2, 5.08, 36.94], [0.81, 4.28, 36.94], [5.58, 5.88, 36.95], [2.25, 4.05, 34.95], [0.27, 5.65, 34.91], [4.64, 4.85, 34.92], [-0.14, 3.24, 34.94], [-0.71, 4.58, 32.91], [1.29, 3.01, 32.93], [1.7, 5.42, 32.86], [-0.28, 7.0, 32.87], [3.09, 5.12, 30.93], [1.14, 6.76, 30.79], [5.45, 5.89, 30.92], [0.69, 4.32, 30.91], [3.13, 8.77, 40.86], [5.11, 7.17, 40.94], [2.76, 6.38, 40.92], [0.74, 7.98, 40.93], [4.17, 6.13, 39.0], [2.18, 7.72, 38.96], [2.6, 10.14, 38.93], [4.56, 8.54, 38.93], [4.03, 9.9, 36.92], [-0.75, 8.3, 36.94], [3.61, 7.49, 36.94], [1.63, 9.09, 36.95], [5.05, 7.25, 34.95], [3.06, 8.85, 34.94], [0.68, 8.06, 34.91], [2.66, 6.44, 34.92], [2.09, 7.8, 32.9], [4.08, 6.21, 32.88], [4.49, 8.6, 32.96], [2.5, 10.22, 32.94], [-0.88, 8.48, 30.99], [3.99, 10.0, 31.01], [1.57, 9.19, 30.96], [3.58, 7.61, 30.93], [4.28, 2.35, 40.86], [6.26, 0.75, 40.94], [1.61, 12.8, 40.92], [1.89, 1.56, 40.93], [3.02, 12.55, 39.0], [3.32, 1.3, 38.96], [3.75, 3.71, 38.93], [5.7, 2.11, 38.93], [5.17, 3.48, 36.92], [0.4, 1.87, 36.94], [4.76, 1.07, 36.94], [2.78, 2.67, 36.95], [6.2, 0.83, 34.95], [4.22, 2.43, 34.95], [1.84, 1.64, 34.93], [3.81, 0.02, 34.93], [3.25, 1.38, 32.92], [2.97, 12.62, 32.95], [5.66, 2.2, 32.95], [3.68, 3.78, 32.95], [0.3, 1.96, 30.95], [5.07, 3.49, 30.89], [2.68, 2.81, 30.96], [4.72, 1.08, 31.01]], "largest_force_eV_per_A": 0.018}, "notes_on_the_results": {"warnings": ["The Fermi level has reached r²SCAN's own conduction band, whose carriers hold it back, so the barriers are less sure. The edges are read just behind the relaxed atoms.", "A negative barrier's size isn't reliable, since the edges were corrected after the charge had settled, and the k-mesh misses the band's extremum. It means that there is little or no barrier, and that the other is about the gap.", "The joined cell has rearranged, moving an atom of Ge in Cu₂GeSe₃ by 1.6 Å, and another search could end elsewhere."]}, "run_times": ["structure search with the learned potential PET-MAD and D3 (192 atoms): 492 s on 16 vCPUs (AMD EPYC).", "r²SCAN+rVV10 potentials and edges of a bulk crystal in our DFT code (12 atoms): 21 s on 16 vCPUs (AMD EPYC).", "HSE06 band edges of a bulk crystal in our DFT code (12 atoms): 28 s on 16 vCPUs (AMD EPYC).", "r²SCAN+rVV10 relaxation of a slab in our DFT code, 3 runs (96 to 192 atoms): 329 to 3,560 s each on 16 vCPUs (Intel Xeon).", "r²SCAN+rVV10 single point of a slab in our DFT code (192 atoms): 1,055 s on 60 vCPUs (Intel Xeon).", "r²SCAN+rVV10 single point of a slab in our DFT code, 2 runs (96 atoms): 304 to 360 s each on 16 vCPUs (Intel Xeon)."]}